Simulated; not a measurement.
{"material": "Fm-3m Rh₂P(100) on P4/nmm CaHI(001)", "family": "metals on semiconductors and insulators", "design": {"substrate": "CaHI", "film": "Rh2P", "fit": 1}, "method": "One abrupt interface between two stoichiometric slabs in vacuum, at 0 K, with the film strained to the substrate. Indices are on the axes of each space group's standard setting. Each crystal was relaxed beforehand in r²SCAN+rVV10 in VASP. The learned potential PET-MAD ranked its faces and endings, and with D3 chose the arrangement, and but for magnetic metals and some other magnets set the film's thinning and inner displacements and each slab's far face, which DFT holds as they are. r²SCAN+rVV10 in our DFT code (PAW, 480 eV, dipole correction) relaxed up to 6 Å on each side of the interface, and the same atoms of each slab alone, for up to three pairs of endings. The values are those of the pair with the highest work of separation less the cost of its two cuts, which is the potential's less what the bare slabs gain in DFT. Band edges are those of the unstrained bulk crystals in HSE06, plus any spin–orbit shift from r²SCAN in VASP, lined up by the atoms' potentials in each slab's middle, and followed to the interface along any field there.", "check_against_measurements": {"summary": "The barriers were compared with published measurements on 249 pairs, whatever face was measured and with a pair's two barriers related by its measured gap, and were 0.45 eV off for electrons and 0.53 for holes (root mean square), with the largest misses on wide gaps. Their differences between two substrates under one metal beat predicting none, though for electrons only narrowly without the gaps of over 5 eV, but those between two metals on one substrate didn't: they were 0.44 eV off against 0.38, though 70% of those measured at 0.2 eV or more had the right sign. The works were compared with those of 62 pairs, mostly from liquid drops on ceramics or glass and then raised by 28% (the median by which the solid metals' calculated surface energies exceed their liquids' measured surface tensions), and were 0.76 J/m² too high on average, most of all on nitrides, SiC and diamond, and their differences were worse than predicting none (1.04 against 0.54 J/m²). The dipole is unchecked. Where two metals' barriers were calculated to differ by 0.65 eV or more, the measured difference was typically a third of that, so a ranking of metals is the calculation's, and may not hold in real contacts. The 25 electron barriers that were calculated at 0.6 eV or less, with 1.5 eV or more for holes, were 0.5 eV too low on average. About a fifth of the library was added after this comparison: most of its magnets, ordered alloys and semimetals, every crystal of over 24 atoms, and those with Pr, Nd or a noble gas. Eleven electron barriers with those metals, seven of them Cr's, were then 0.77 eV off, or 0.43 without Cr on BN, which was 2.2 eV too low. Three more were stopped unfinished.", "properties": {"electron barrier": {"bar": "missed, with an error in a change of substrate of 0.63 eV, against a bar of 0.40 and 1.31 for predicting no change", "least_change_taken_as_resolved": "0.65 eV"}, "hole barrier": {"bar": "missed, with an error in a change of substrate of 0.80 eV, against a bar of 0.40 and 1.71 for predicting no change", "least_change_taken_as_resolved": "0.8 eV"}}, "failed": {"a barrier's change between two metals on one substrate": "an error of 0.44 eV, against a bar of 0.40 and 0.38 for predicting no change", "work of separation": "an error in a change of 1.04 J/m², against a bar of 0.45 and 0.54 for predicting no change"}}, "known_limit": "Against measurements of liquid metals on crystals with a gap, this method's works of separation did worse than predicting no change. They are those of ideal, clean faces, and can be many times the measured ones, above all on diamond, SiC and nitrides.", "warnings": ["Nothing tests how far the two crystals would react in time, or whether this interface could be grown. Other faces, endings or oxygen contents can give very different values."], "substrate": {"formula": "CaHI", "space_group": "P4/nmm", "lattice_lengths_A": [4.012, 4.012, 8.758], "face": "(001)", "cells_in_the_ending": 1, "outer_planes_before_relaxing": "I, Ca at 1.6 Å, H₂ at 2.8 Å", "on_the_relaxed_bare_face": "each element's outermost atom lies at a depth of 0.0 Å for I, 1.6 Å for Ca and 2.8 Å for H", "hse06_gap_eV": 3.91, "r2scan_rvv10_gap_without_spin_orbit_coupling_eV": 3.6, "spin_orbit_coupling_included": true, "bare_ionisation_energy_eV": 6.62, "bare_electron_affinity_eV": 2.7}, "film": {"formula": "Rh2P", "space_group": "Fm-3m", "lattice_lengths_A": [5.498, 5.498, 5.498], "face": "(100)", "cells_in_the_ending": 1, "outer_planes_before_relaxing": "Rh₂, P at 1.4 Å, Rh₂ at 2.7 Å", "on_the_relaxed_bare_face": "each element's outermost atom lies at a depth of 0.0 Å for Rh and 1.2 Å for P", "note": "The lattice lengths are the unstrained crystal's, and the bare levels the strained film's.", "bare_work_function_eV": 4.56}, "fit": "1 cell of Rh₂P(100) on 1 of CaHI(001), with [01-1] along [100], in 16.1 Å² and 33 atoms; the film is strained by +3.2% and +3.2% in the plane and −1.0% along its normal", "values": {"electron_barrier_eV": 1.07, "hole_barrier_eV": 2.84, "work_of_separation_J_per_m2": 1.03, "shortest_distance_across_A": 2.78, "interface_dipole_eV": 0.79}, "standard_errors": {}, "definitions": {"electron_barrier_eV": "The substrate's conduction edge less the Fermi level.", "hole_barrier_eV": "The Fermi level less the substrate's valence edge.", "work_of_separation_J_per_m2": "The energy to part the interface into two relaxed slabs, with the film still strained.", "shortest_distance_across_A": "The shortest distance between an atom of the substrate and one of the film.", "interface_dipole_eV": "How far joining raises the film's levels against the substrate's, from where a common vacuum level puts them."}, "search": ["the learned potential PET-MAD, with D3's dispersion, relaxed 32 placings of 2 pairs of endings, and has a work of separation of 1.10 J/m² for this one", "CaHI ends, before relaxing and in one cell of its face, in I, Ca at 1.6 Å, H₂ at 2.8 Å", "Rh₂P ends, before relaxing and in one cell of its face, in Rh₂, P at 1.4 Å, Rh₂ at 2.7 Å"], "other_endings": ["in the same DFT with Rh₂P ending in P, Rh₂ at 1.4 Å, P at 2.7 Å, which ranks 0.71 J/m² behind: electron barrier 2.42 eV, hole barrier 1.50 eV, dipole −0.19 eV and work of separation 0.34 J/m², with a bare work function of 4.93 eV for Rh₂P and P–I nearest across (its joined cell's furthest atom, of P, moved 0.26 Å)"], "bonding": "shortest distance across 2.78 Å (Rh–I, the film's atom first); contacts within 1.17 times their covalent radii and 0.7 Å of both atoms' shortest: Rh–I 12.4 per nm² at 2.78 Å", "structure": {"cell_A": [[4.012, 0.0, 0.0], [0.0, 4.012, 0.0], [0.0, 0.0, 50.4]], "symbols": "I Ca H H Ca I I Ca H H Ca I I Ca H H Ca I P Rh Rh P Rh Rh P Rh Rh P Rh Rh P Rh Rh", "substrate_atoms": 18, "positions_from_the_learned_potential_A": [[2.01, 4.01, 6.58], [0.0, 2.0, 8.17], [0.0, 4.01, 9.38], [2.0, 2.01, 9.38], [2.01, 0.0, 10.59], [0.0, 2.01, 12.17], [2.01, 0.0, 15.35], [0.0, 2.01, 16.92], [0.0, 0.0, 18.14], [2.01, 2.01, 18.14], [2.01, 0.0, 19.35], [0.0, 2.01, 20.92], [2.01, 0.0, 24.11], [4.01, 2.0, 25.63], [4.01, 4.01, 26.88], [2.0, 2.0, 26.88], [2.0, 4.01, 28.05], [0.01, 2.0, 29.55], [2.83, 0.81, 43.82], [2.83, 2.81, 42.69], [0.82, 0.81, 42.69], [0.82, 2.81, 41.3], [0.82, 0.8, 39.98], [2.82, 2.81, 39.98], [2.83, 0.81, 38.63], [2.83, 2.81, 37.27], [0.82, 0.81, 37.27], [0.82, 2.82, 35.91], [0.84, 0.82, 34.57], [2.83, 2.83, 34.57], [2.86, 0.85, 33.16], [2.94, 2.89, 31.93], [0.89, 0.94, 31.93]], "relaxed_positions_A": [[2.01, 4.01, 6.58], [0.0, 2.0, 8.17], [0.0, 4.01, 9.38], [2.0, 2.01, 9.38], [2.01, 0.0, 10.59], [0.0, 2.01, 12.17], [2.01, 0.0, 15.35], [0.0, 2.01, 16.92], [0.0, 0.0, 18.14], [2.01, 2.01, 18.14], [2.01, 0.0, 19.35], [0.0, 2.01, 20.92], [2.01, 0.0, 24.11], [4.01, 2.0, 25.65], [4.01, 4.01, 26.87], [2.0, 2.0, 26.87], [2.01, 4.01, 28.06], [0.0, 2.01, 29.57], [2.8, 0.79, 43.87], [2.8, 2.8, 42.74], [0.8, 0.79, 42.74], [0.8, 2.8, 41.34], [0.8, 0.79, 40.02], [2.8, 2.8, 40.02], [2.81, 0.79, 38.67], [2.81, 2.8, 37.31], [0.8, 0.79, 37.31], [0.8, 2.8, 35.98], [0.82, 0.8, 34.61], [2.81, 2.82, 34.61], [2.87, 0.86, 33.25], [2.99, 2.93, 31.98], [0.93, 0.98, 31.98]], "largest_force_eV_per_A": 0.033}, "run_times": ["structure search with the learned potential PET-MAD and D3 (33 atoms): 59 s on 16 vCPUs (AMD EPYC).", "r²SCAN+rVV10 potentials and edges of a bulk crystal in our DFT code (6 atoms): 4 s on 16 vCPUs (AMD EPYC).", "HSE06 band edges of a bulk crystal in our DFT code (6 atoms): 10 s on 16 vCPUs (AMD EPYC).", "r²SCAN+rVV10 relaxation of a slab in our DFT code, 5 runs (15 to 33 atoms): 14 to 107 s each on 16 vCPUs (AMD EPYC, Intel Xeon).", "r²SCAN+rVV10 single point of a slab in our DFT code, 5 runs (15 to 33 atoms): 12 to 80 s each on 16 vCPUs (Intel Xeon)."]}